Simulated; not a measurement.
{"material": "Fm-3m CeO₂(110) on P-4m2 AlInP₂(100) [zincblende (110)]", "family": "junctions of semiconductors and insulators", "design": {"substrate": "AlInP2", "film": "CeO2", "fit": 1}, "method": "One abrupt interface between two stoichiometric slabs in vacuum, at 0 K, with the film strained to the substrate. Indices are on the axes of each space group's standard setting. Each crystal was relaxed beforehand in r²SCAN+rVV10 in VASP. The learned potential PET-MAD ranked its faces and endings, and with D3 chose the arrangement, and but for magnetic metals and some other magnets set the film's thinning and inner displacements and each slab's far face, which DFT holds as they are. r²SCAN+rVV10 in our DFT code (PAW, 480 eV, dipole correction) relaxed up to 6 Å on each side of the interface, and the same atoms of each slab alone, for up to three pairs of endings. The values are those of the pair with the highest work of separation less the cost of its two cuts, which is the potential's less what the bare slabs gain in DFT. Band edges are those of the unstrained bulk crystals in HSE06, plus any spin–orbit shift from r²SCAN in VASP, lined up by the atoms' potentials in each slab's middle, and followed to the interface along any field there.", "check_against_measurements": {"summary": "The valence offsets were compared with published measurements on 103 pairs, whatever face was measured, and the conduction offsets on 40, many of them derived from measured gaps. They were 0.91 and 0.93 eV off (root mean square). Half of the valence offsets were within 0.38 eV, but 19 missed by over 1 eV, and the worst by 3.9 eV. Sorted afterwards, those with a face that is said to be made neutral by a partly filled plane, or with a warning of a field, did no better than predicting no change, and those with a gap of over 6 eV were about 1.2 eV off. The work and the dipole are unchecked. About a fifth of the library was added after this comparison: most of its magnets, ordered alloys and semimetals, every crystal of over 24 atoms, and those with Pr, Nd or a noble gas.", "properties": {"valence offset": {"bar": "missed, with a mean error in a change of 0.92 eV, against a bar of 0.35 and 1.76 for predicting no change", "least_change_taken_as_resolved": "0.95 eV"}, "conduction offset": {"bar": "missed, with a mean error in a change of 0.70 eV, against a bar of 0.35 and 1.42 for predicting no change", "least_change_taken_as_resolved": "0.95 eV"}}}, "warnings": ["Under this face, AlInP₂'s ordered cell has planes with unlike shares of In and Al, where a random alloy's are alike. So its bare levels and the values belong to this ordering and ending, and needn't be the alloy's.", "AlInP₂ is a small ordered cell, which stands for a crystal whose mixed atoms are usually disordered. Its gap and band edges may differ from a random one's by a few tenths of an eV.", "Nothing tests how far the two crystals would react in time, or whether this interface could be grown. Other faces, endings or oxygen contents can give very different values."], "substrate": {"formula": "AlInP2", "space_group": "P-4m2", "lattice_lengths_A": [4.0, 4.0, 5.688], "face": "(100)", "cells_in_the_ending": 1, "outer_planes_before_relaxing": "AlP, InP at 2.0 Å", "on_the_relaxed_bare_face": "each element's outermost atom lies at a depth of 0.0 Å for P, 0.7 Å for Al and 2.1 Å for In", "hse06_gap_eV": 2.19, "r2scan_rvv10_gap_without_spin_orbit_coupling_eV": 1.84, "spin_orbit_coupling_included": true, "bare_ionisation_energy_eV": 5.96, "bare_electron_affinity_eV": 3.77}, "film": {"formula": "CeO2", "space_group": "Fm-3m", "lattice_lengths_A": [5.422, 5.422, 5.422], "face": "(110)", "cells_in_the_ending": 1, "outer_planes_before_relaxing": "CeO₂, CeO₂ at 1.9 Å", "on_the_relaxed_bare_face": "each element's outermost atom lies at a depth of 0.0 Å for O and 0.1 Å for Ce", "note": "The lattice lengths are the unstrained crystal's, and the bare levels the strained film's.", "hse06_gap_eV": 3.48, "r2scan_rvv10_gap_without_spin_orbit_coupling_eV": 2.23, "spin_orbit_coupling_included": true, "bare_ionisation_energy_eV": 6.2, "bare_electron_affinity_eV": 2.72}, "fit": "1 cell of CeO₂(110) on 1 of AlInP₂(100), with [1-10] along [010], in 22.7 Å² and 50 atoms; the film is strained by +4.9% and +4.3% in the plane and −3.8% along its normal", "values": {"valence_offset_eV": -2.42, "conduction_offset_eV": -1.13, "work_of_separation_J_per_m2": 2.04, "shortest_distance_across_A": 1.77, "interface_dipole_eV": -2.18, "alignment": "staggered (type II), with the lower conduction edge in CeO₂ and the higher valence edge in AlInP₂"}, "standard_errors": {}, "definitions": {"valence_offset_eV": "The film's valence edge less the substrate's.", "conduction_offset_eV": "The film's conduction edge less the substrate's.", "work_of_separation_J_per_m2": "The energy to part the interface into two relaxed slabs, with the film still strained.", "shortest_distance_across_A": "The shortest distance between an atom of the substrate and one of the film.", "interface_dipole_eV": "How far joining raises the film's levels against the substrate's, from where a common vacuum level puts them."}, "search": ["the learned potential PET-MAD, with D3's dispersion, relaxed 32 placings of 2 pairs of endings, and has a work of separation of 2.19 J/m² for this one", "AlInP₂ ends, before relaxing and in one cell of its face, in AlP, InP at 2.0 Å", "CeO₂ ends, before relaxing and in one cell of its face, in CeO₂, CeO₂ at 1.9 Å", "AlInP₂'s indices are on its ordered cell's axes, and its (100) is the (110) face of its parent zincblende"], "other_endings": ["in the same DFT with AlInP₂ ending in InP, AlP at 2.0 Å, which ranks 0.66 J/m² behind: valence offset −2.35 eV, conduction offset −1.06 eV, dipole −1.93 eV and work of separation 1.38 J/m², with a bare ionisation energy of 5.78 eV for AlInP₂ and O–In nearest across (its joined cell's furthest atom, of O, moved 0.34 Å)"], "bonding": "shortest distance across 1.77 Å (O–Al, the film's atom first); contacts within 1.17 times their covalent radii and 0.7 Å of both atoms' shortest: O–Al 4.4 per nm² at 1.77 Å, Ce–P 4.4 per nm² at 2.89 Å", "structure": {"cell_A": [[4.0, 0.0, 0.0], [0.0, 5.688, 0.0], [0.0, 0.0, 50.4]], "symbols": "In P Al P In P Al P In P Al P In P Al P In P Al P Ce O O Ce O O Ce O O Ce O O Ce O O Ce O O Ce O O Ce O O Ce O O Ce O O", "substrate_atoms": 20, "positions_from_the_learned_potential_A": [[3.99, 5.27, 7.51], [1.99, 3.94, 6.93], [2.0, 2.82, 9.02], [4.0, 1.53, 9.07], [0.0, 5.67, 11.11], [2.0, 4.11, 11.06], [2.0, 2.84, 13.07], [0.0, 1.55, 13.07], [0.0, 0.0, 15.07], [2.0, 4.14, 15.07], [2.0, 2.84, 17.07], [0.0, 1.55, 17.07], [0.0, 0.0, 19.07], [2.0, 4.14, 19.07], [2.0, 2.85, 21.1], [4.0, 1.56, 21.05], [4.0, 5.67, 23.05], [2.0, 4.13, 23.08], [1.99, 2.75, 25.09], [3.99, 1.53, 25.0], [2.0, 2.19, 43.34], [4.0, 0.87, 43.47], [3.99, 3.48, 43.47], [3.99, 5.04, 41.86], [1.99, 3.61, 41.7], [2.0, 0.78, 41.7], [1.99, 2.2, 39.8], [3.99, 0.78, 39.86], [3.99, 3.61, 39.86], [3.99, 5.05, 38.04], [1.99, 3.62, 38.04], [1.99, 0.78, 38.04], [1.99, 2.2, 36.19], [3.99, 0.78, 36.19], [3.99, 3.63, 36.19], [3.99, 5.05, 34.35], [1.99, 3.62, 34.35], [1.99, 0.78, 34.35], [1.99, 2.2, 32.5], [3.99, 0.78, 32.5], [3.99, 3.63, 32.5], [3.99, 5.06, 30.71], [1.99, 3.55, 30.63], [1.99, 0.71, 30.67], [2.0, 2.15, 28.8], [3.99, 0.92, 28.9], [3.99, 3.74, 28.72], [3.99, 5.16, 27.1], [1.99, 3.67, 26.59], [1.99, 0.57, 27.28]], "relaxed_positions_A": [[3.99, 5.27, 7.51], [1.99, 3.94, 6.93], [2.0, 2.82, 9.02], [4.0, 1.53, 9.07], [0.0, 5.67, 11.11], [2.0, 4.11, 11.06], [2.0, 2.84, 13.07], [0.0, 1.55, 13.07], [0.0, 0.0, 15.07], [2.0, 4.14, 15.07], [2.0, 2.84, 17.07], [0.0, 1.55, 17.07], [0.0, 0.0, 19.07], [2.0, 4.14, 19.07], [2.0, 2.85, 21.09], [4.0, 1.55, 21.06], [4.0, 5.67, 23.04], [2.0, 4.12, 23.11], [1.99, 2.75, 25.11], [3.99, 1.52, 25.03], [2.0, 2.21, 43.34], [4.0, 0.89, 43.47], [3.99, 3.5, 43.47], [3.99, 5.06, 41.86], [1.99, 3.64, 41.71], [2.0, 0.81, 41.7], [1.99, 2.22, 39.81], [3.99, 0.8, 39.86], [3.99, 3.63, 39.86], [3.99, 5.07, 38.04], [1.99, 3.65, 38.04], [1.99, 0.81, 38.04], [1.99, 2.23, 36.19], [3.99, 0.8, 36.19], [3.99, 3.65, 36.19], [3.99, 5.07, 34.35], [1.99, 3.65, 34.35], [1.99, 0.81, 34.35], [1.99, 2.23, 32.5], [3.99, 0.8, 32.5], [3.99, 3.65, 32.51], [3.99, 5.08, 30.69], [1.99, 3.59, 30.64], [1.99, 0.75, 30.68], [1.99, 2.19, 28.78], [3.99, 0.94, 28.9], [3.99, 3.75, 28.75], [3.99, 5.17, 27.09], [1.99, 3.66, 26.63], [1.99, 0.58, 27.28]], "largest_force_eV_per_A": 0.022}, "run_times": ["structure search with the learned potential PET-MAD and D3 (50 atoms): 140 s on 16 vCPUs (AMD EPYC).", "r²SCAN+rVV10 potentials and edges of a bulk crystal in our DFT code (4 atoms): 5 s on 16 vCPUs (AMD EPYC).", "HSE06 band edges of a bulk crystal in our DFT code (4 atoms): 7 s on 16 vCPUs (AMD EPYC).", "r²SCAN+rVV10 potentials and edges of a bulk crystal in our DFT code (3 atoms): 14 s on 16 vCPUs (AMD EPYC).", "HSE06 band edges of a bulk crystal in our DFT code (3 atoms): 74 s on 16 vCPUs (AMD EPYC).", "r²SCAN+rVV10 relaxation of a slab in our DFT code, 3 runs (30 to 50 atoms): 353 to 1,823 s each on 16 vCPUs (Intel Xeon).", "r²SCAN+rVV10 single point of a slab in our DFT code, 3 runs (30 to 50 atoms): 134 to 542 s each on 16 vCPUs (AMD EPYC, Intel Xeon).", "r²SCAN+rVV10 relaxation of a slab in our DFT code, 2 runs (20 atoms): 20 to 21 s each on 16 vCPUs (AMD EPYC).", "r²SCAN+rVV10 single point of a slab in our DFT code, 2 runs (20 atoms): 8 to 9 s each on 16 vCPUs (AMD EPYC)."]}